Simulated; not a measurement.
{"series": "Wet etching by OH⁻, with 3 further water molecules: Ge–GeH₃, with F or GeH₃ on the centre", "what_changes": "the number of GeH₃ groups on the centre", "about": "These values are gathered from the members' own records, and the series may have further members that aren't given here. A pair of members is compared in the methods that have both. The methods disagree on it if two put it in opposite orders, each by more than any stated margin, and it's otherwise too close to tell if one is within that margin. Signs are counted likewise. A percentage is null where the mean size is within the margin. Agreement between methods doesn't show that they're right.", "quantities": [{"quantity": "the free-energy barrier at 25 °C, in kJ/mol, as the largest rise from the separate reactants, their complex or an intermediate", "methods_and_checks": ["Each cluster is a free molecule, whose name gives the bond that breaks after a dash, or as atoms 1 and 2 of its SMILES, and one step's rate isn't a film's etch rate. The functionals' values are def2-TZVPD single points by PySCF 2.15.1, in SMD water unless another continuum is named, on B3LYP-D4's structures, which a learned potential proposed, and with B3LYP-D4's vibrations. Any CCSD(T) is Psi4 1.11's DLPNO, with MP2's correction to the basis limit and ωB97M-V's solvation. The separate reactants are the cluster alone, and the etchant with its waters, each at 1 mol/L but for water, which is pure. Every method's barrier is along the path whose top is the lowest found by ωB97M-V, though it may start from a minimum beside that path, and every method's highest free energy is on that same path, which needn't be the lowest by the other methods. These calculations missed their check against measurements. ωB97M-V's barriers are 13 kJ/mol (17%) off on average for molecules in water, and order 49 of 53 clearly different pairs rightly, but its differences are about as far off as the measured ones are large. Against films' etch rates it's 27 kJ/mol (30%) off for Si, Ge and their compounds, and 44 (54%) too low for metals' oxides. It orders only 24 of 35 clear pairs of films rightly, and wrongly makes nitride faster than silica in dilute HF, and Ge slower than Si in H₂O₂.", "Water's own path also runs in such a bath, so a barrier above water's doesn't mean that this etchant slows the step."], "members": [{"member": "GeF₃–GeH₃", "note": "Associative.", "ωB97M-V": 137.7, "PBE0-D3(BJ)": 134.0, "r²SCAN-D4": 125.2, "LC-ωPBE-D3(BJ)": 147.5, "ωB97M-V in C-PCM": 128.2}, {"member": "Ge(GeH₃)F₂–GeH₃", "note": "Associative.", "ωB97M-V": 106.0, "PBE0-D3(BJ)": 96.5, "r²SCAN-D4": 94.8, "LC-ωPBE-D3(BJ)": 112.3, "ωB97M-V in C-PCM": 97.3}, {"member": "Ge(GeH₃)₂F–GeH₃", "note": "Associative.", "ωB97M-V": 93.8, "PBE0-D3(BJ)": 83.5, "r²SCAN-D4": 76.1, "LC-ωPBE-D3(BJ)": 101.5, "ωB97M-V in C-PCM": 85.9}, {"member": "Ge(GeH₃)₃–GeH₃", "note": "Direct.", "ωB97M-V": 121.6, "PBE0-D3(BJ)": 118.8, "r²SCAN-D4": 105.0, "LC-ωPBE-D3(BJ)": 132.0, "ωB97M-V in C-PCM": 115.1}], "agreement": {"margin": 4.0, "all methods": {"on_each_member's_sign": {"agree": 4, "disagree": 0}, "on_each_pair's_order": {"agree": 6, "disagree": 0}}, "PBE0-D3(BJ) against ωB97M-V": {"on_each_member's_sign": {"agree": 4, "disagree": 0}, "on_each_pair's_order": {"agree": 6, "disagree": 0}, "mean_difference": -6.57, "mean_absolute_difference_as_percent_of_the_mean_size": 5.7, "mean_absolute_difference_in_changes_between_members_as_percent_of_their_mean_size": 19.2}, "r²SCAN-D4 against ωB97M-V": {"on_each_member's_sign": {"agree": 4, "disagree": 0}, "on_each_pair's_order": {"agree": 6, "disagree": 0}, "mean_difference": -14.5, "mean_absolute_difference_as_percent_of_the_mean_size": 12.6, "mean_absolute_difference_in_changes_between_members_as_percent_of_their_mean_size": 16.0}, "LC-ωPBE-D3(BJ) against ωB97M-V": {"on_each_member's_sign": {"agree": 4, "disagree": 0}, "on_each_pair's_order": {"agree": 6, "disagree": 0}, "mean_difference": 8.55, "mean_absolute_difference_as_percent_of_the_mean_size": 7.4, "mean_absolute_difference_in_changes_between_members_as_percent_of_their_mean_size": 9.8}, "ωB97M-V in C-PCM against ωB97M-V": {"on_each_member's_sign": {"agree": 4, "disagree": 0}, "on_each_pair's_order": {"agree": 6, "disagree": 0}, "mean_difference": -8.15, "mean_absolute_difference_as_percent_of_the_mean_size": 7.1, "mean_absolute_difference_in_changes_between_members_as_percent_of_their_mean_size": 6.7}}}, {"quantity": "the path's highest free energy above the separate reactants at 25 °C, in kJ/mol", "methods_and_checks": ["Each cluster is a free molecule, whose name gives the bond that breaks after a dash, or as atoms 1 and 2 of its SMILES, and one step's rate isn't a film's etch rate. The functionals' values are def2-TZVPD single points by PySCF 2.15.1, in SMD water unless another continuum is named, on B3LYP-D4's structures, which a learned potential proposed, and with B3LYP-D4's vibrations. Any CCSD(T) is Psi4 1.11's DLPNO, with MP2's correction to the basis limit and ωB97M-V's solvation. The separate reactants are the cluster alone, and the etchant with its waters, each at 1 mol/L but for water, which is pure. Every method's barrier is along the path whose top is the lowest found by ωB97M-V, though it may start from a minimum beside that path, and every method's highest free energy is on that same path, which needn't be the lowest by the other methods. These calculations missed their check against measurements. ωB97M-V's barriers are 13 kJ/mol (17%) off on average for molecules in water, and order 49 of 53 clearly different pairs rightly, but its differences are about as far off as the measured ones are large. Against films' etch rates it's 27 kJ/mol (30%) off for Si, Ge and their compounds, and 44 (54%) too low for metals' oxides. It orders only 24 of 35 clear pairs of films rightly, and wrongly makes nitride faster than silica in dilute HF, and Ge slower than Si in H₂O₂.", "Water's own path also runs in such a bath, so a barrier above water's doesn't mean that this etchant slows the step."], "members": [{"member": "GeF₃–GeH₃", "ωB97M-V": 75.2, "PBE0-D3(BJ)": 78.9, "r²SCAN-D4": 60.1, "LC-ωPBE-D3(BJ)": 90.1, "ωB97M-V in C-PCM": 48.6}, {"member": "Ge(GeH₃)F₂–GeH₃", "ωB97M-V": 64.1, "PBE0-D3(BJ)": 63.4, "r²SCAN-D4": 53.8, "LC-ωPBE-D3(BJ)": 74.4, "ωB97M-V in C-PCM": 49.1}, {"member": "Ge(GeH₃)₂F–GeH₃", "ωB97M-V": 83.7, "PBE0-D3(BJ)": 82.9, "r²SCAN-D4": 70.9, "LC-ωPBE-D3(BJ)": 93.8, "ωB97M-V in C-PCM": 72.6}, {"member": "Ge(GeH₃)₃–GeH₃", "ωB97M-V": 121.6, "PBE0-D3(BJ)": 118.8, "r²SCAN-D4": 105.0, "LC-ωPBE-D3(BJ)": 132.0, "ωB97M-V in C-PCM": 115.1}], "agreement": {"margin": 4.0, "all methods": {"on_each_member's_sign": {"agree": 4, "disagree": 0}, "on_each_pair's_order": {"agree": 4, "disagree": 0, "too_close_to_tell": 2}}, "PBE0-D3(BJ) against ωB97M-V": {"on_each_member's_sign": {"agree": 4, "disagree": 0}, "on_each_pair's_order": {"agree": 5, "disagree": 0, "too_close_to_tell": 1}, "mean_difference": -0.15, "mean_absolute_difference_as_percent_of_the_mean_size": 2.3, "mean_absolute_difference_in_changes_between_members_as_percent_of_their_mean_size": 10.8}, "r²SCAN-D4 against ωB97M-V": {"on_each_member's_sign": {"agree": 4, "disagree": 0}, "on_each_pair's_order": {"agree": 6, "disagree": 0}, "mean_difference": -13.7, "mean_absolute_difference_as_percent_of_the_mean_size": 15.9, "mean_absolute_difference_in_changes_between_members_as_percent_of_their_mean_size": 11.7}, "LC-ωPBE-D3(BJ) against ωB97M-V": {"on_each_member's_sign": {"agree": 4, "disagree": 0}, "on_each_pair's_order": {"agree": 5, "disagree": 0, "too_close_to_tell": 1}, "mean_difference": 11.4, "mean_absolute_difference_as_percent_of_the_mean_size": 13.3, "mean_absolute_difference_in_changes_between_members_as_percent_of_their_mean_size": 8.0}, "ωB97M-V in C-PCM against ωB97M-V": {"on_each_member's_sign": {"agree": 4, "disagree": 0}, "on_each_pair's_order": {"agree": 5, "disagree": 0, "too_close_to_tell": 1}, "mean_difference": -14.8, "mean_absolute_difference_as_percent_of_the_mean_size": 17.2, "mean_absolute_difference_in_changes_between_members_as_percent_of_their_mean_size": 35.5}}}]}